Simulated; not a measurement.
{"material": "P4₂/nmc ZrO₂(100) on F-43m GaN(110)", "family": "junctions of semiconductors and insulators", "design": {"substrate": "GaN F-43m", "film": "ZrO2 P4_2/nmc", "fit": 1}, "method": "One abrupt interface between two stoichiometric slabs in vacuum, at 0 K, with the film strained to the substrate. Indices are on the axes of each space group's standard setting. Each crystal was relaxed beforehand in r²SCAN+rVV10 in VASP. The learned potential PET-MAD ranked its faces and endings, and with D3 chose the arrangement, and but for magnetic metals and some other magnets set the film's thinning and inner displacements and each slab's far face, which DFT holds as they are. r²SCAN+rVV10 in our DFT code (PAW, 480 eV, dipole correction) relaxed up to 6 Å on each side of the interface, and the same atoms of each slab alone, for up to three pairs of endings. The values are those of the pair with the highest work of separation less the cost of its two cuts, which is the potential's less what the bare slabs gain in DFT. Band edges are those of the unstrained bulk crystals in HSE06, plus any spin–orbit shift from r²SCAN in VASP, lined up by the atoms' potentials in each slab's middle, and followed to the interface along any field there.", "check_against_measurements": {"summary": "The valence offsets were compared with published measurements on 103 pairs, whatever face was measured, and the conduction offsets on 40, many of them derived from measured gaps. They were 0.91 and 0.93 eV off (root mean square). Half of the valence offsets were within 0.38 eV, but 19 missed by over 1 eV, and the worst by 3.9 eV. Sorted afterwards, those with a face that is said to be made neutral by a partly filled plane, or with a warning of a field, did no better than predicting no change, and those with a gap of over 6 eV were about 1.2 eV off. The work and the dipole are unchecked. About a fifth of the library was added after this comparison: most of its magnets, ordered alloys and semimetals, every crystal of over 24 atoms, and those with Pr, Nd or a noble gas.", "properties": {"valence offset": {"bar": "missed, with a mean error in a change of 0.92 eV, against a bar of 0.35 and 1.76 for predicting no change", "least_change_taken_as_resolved": "0.95 eV"}, "conduction offset": {"bar": "missed, with a mean error in a change of 0.70 eV, against a bar of 0.35 and 1.42 for predicting no change", "least_change_taken_as_resolved": "0.95 eV"}}}, "known_limit": "Our DFT code often warns that a k-mesh, which is shifted off Γ, lacks the crystal's symmetry. For 107 bulk crystals with that warning, the HSE06 gaps were within 0.1 eV of VASP's. Its effect on the slabs is untested.", "warnings": ["Nothing tests how far the two crystals would react in time, or whether this interface could be grown. Other faces, endings or oxygen contents can give very different values."], "substrate": {"formula": "GaN", "space_group": "F-43m", "lattice_lengths_A": [4.497, 4.497, 4.497], "face": "(110)", "cells_in_the_ending": 1, "outer_planes_before_relaxing": "GaN, GaN at 1.6 Å", "on_the_relaxed_bare_face": "each element's outermost atom lies at a depth of 0.0 Å for N and 0.2 Å for Ga", "hse06_gap_eV": 3.0, "r2scan_rvv10_gap_without_spin_orbit_coupling_eV": 2.14, "spin_orbit_coupling_included": true, "bare_ionisation_energy_eV": 6.66, "bare_electron_affinity_eV": 3.66}, "film": {"formula": "ZrO2", "space_group": "P4_2/nmc", "lattice_lengths_A": [3.596, 3.596, 5.201], "face": "(100)", "cells_in_the_ending": 1, "outer_planes_before_relaxing": "ZrO₂, ZrO₂ at 1.8 Å", "on_the_relaxed_bare_face": "each element's outermost atom lies at a depth of 0.0 Å for O and 0.3 Å for Zr", "note": "The lattice lengths are the unstrained crystal's, and the bare levels the strained film's.", "hse06_gap_eV": 5.69, "r2scan_rvv10_gap_without_spin_orbit_coupling_eV": 4.58, "spin_orbit_coupling_included": true, "bare_ionisation_energy_eV": 6.97, "bare_electron_affinity_eV": 1.28}, "fit": "3 cells of ZrO₂(100) on 4 of GaN(110), with [011] along [1-10], in 57.2 Å² and 195 atoms; the film is strained by +2.1% and −0.2% in the plane and −0.8% along its normal", "values": {"valence_offset_eV": -1.37, "conduction_offset_eV": 1.32, "work_of_separation_J_per_m2": 1.79, "shortest_distance_across_A": 1.88, "interface_dipole_eV": -1.06, "alignment": "straddling (type I), with the lower conduction edge in GaN and the higher valence edge in GaN"}, "standard_errors": {}, "definitions": {"valence_offset_eV": "The film's valence edge less the substrate's.", "conduction_offset_eV": "The film's conduction edge less the substrate's.", "work_of_separation_J_per_m2": "The energy to part the interface into two relaxed slabs, with the film still strained.", "shortest_distance_across_A": "The shortest distance between an atom of the substrate and one of the film.", "interface_dipole_eV": "How far joining raises the film's levels against the substrate's, from where a common vacuum level puts them."}, "search": ["the learned potential PET-MAD, with D3's dispersion, relaxed 32 placings, and has a work of separation of 1.74 J/m² for this one", "GaN ends, before relaxing and in one cell of its face, in GaN, GaN at 1.6 Å", "ZrO₂ ends, before relaxing and in one cell of its face, in ZrO₂, ZrO₂ at 1.8 Å"], "other_endings": [], "bonding": "shortest distance across 1.88 Å (O–Ga, the film's atom first); contacts within 1.17 times their covalent radii and 0.7 Å of both atoms' shortest: O–Ga 7.0 per nm² at 1.88–2.00 Å, Zr–N 7.0 per nm² at 2.26–2.52 Å", "structure": {"cell_A": [[6.359, 0.0, 0.0], [0.0, 8.993, 0.0], [0.0, 0.0, 50.4]], "symbols": "Ga N Ga N Ga N Ga N Ga N Ga N Ga N Ga N Ga N Ga N Ga N Ga N Ga N Ga N Ga N Ga N Ga N Ga N Ga N Ga N Ga N Ga N Ga N Ga N Ga N Ga N Ga N Ga N Ga N Ga N Ga N Ga N Ga N Ga N Ga N Ga N Ga N Ga N Ga N Ga N Ga N Ga N Ga N Ga N Ga N Ga N Ga N Ga N Zr O O Zr O O Zr O O Zr O O Zr O O Zr O O Zr O O Zr O O Zr O O Zr O O Zr O O Zr O O Zr O O Zr O O Zr O O Zr O O Zr O O Zr O O Zr O O Zr O O Zr O O Zr O O Zr O O Zr O O Zr O O Zr O O Zr O O Zr O O Zr O O Zr O O Zr O O Zr O O Zr O O", "substrate_atoms": 96, "positions_from_the_learned_potential_A": [[1.59, 2.47, 6.77], [3.18, 3.36, 6.54], [0.0, 0.02, 8.1], [1.59, 1.12, 8.14], [1.59, 2.26, 9.75], [0.0, 3.38, 9.72], [0.0, 0.0, 11.32], [1.59, 1.12, 11.32], [1.59, 2.25, 12.91], [0.0, 3.37, 12.91], [3.18, 0.0, 14.5], [1.59, 1.12, 14.5], [1.59, 2.25, 16.08], [3.18, 3.37, 16.08], [0.0, 0.0, 17.67], [1.59, 1.12, 17.67], [1.59, 2.25, 19.26], [6.36, 3.37, 19.25], [0.03, 0.0, 20.8], [1.58, 1.15, 20.86], [1.51, 2.26, 22.48], [6.32, 3.41, 22.4], [6.29, 8.82, 23.83], [1.36, 1.1, 24.01], [1.59, 6.96, 6.77], [3.18, 7.86, 6.54], [0.0, 4.51, 8.1], [1.59, 5.61, 8.14], [1.59, 6.75, 9.75], [0.0, 7.88, 9.72], [0.0, 4.5, 11.32], [1.59, 5.62, 11.32], [1.59, 6.74, 12.91], [0.0, 7.87, 12.91], [3.18, 4.5, 14.5], [1.59, 5.62, 14.5], [1.59, 6.74, 16.08], [3.18, 7.87, 16.08], [0.0, 4.5, 17.67], [1.59, 5.62, 17.67], [1.6, 6.74, 19.27], [0.0, 7.86, 19.24], [6.36, 4.52, 20.82], [1.61, 5.61, 20.86], [1.64, 6.69, 22.52], [0.03, 7.77, 22.3], [6.29, 4.63, 23.9], [1.65, 5.42, 24.02], [4.77, 2.47, 6.77], [0.0, 3.36, 6.54], [3.18, 0.02, 8.1], [4.77, 1.12, 8.14], [4.77, 2.26, 9.75], [3.18, 3.38, 9.72], [3.18, 0.0, 11.32], [4.77, 1.12, 11.32], [4.77, 2.25, 12.91], [3.18, 3.37, 12.91], [6.36, 0.0, 14.5], [4.77, 1.12, 14.5], [4.77, 2.25, 16.08], [6.36, 3.37, 16.08], [3.18, 0.0, 17.67], [4.77, 1.12, 17.67], [4.77, 2.24, 19.26], [3.18, 3.36, 19.25], [3.16, 0.02, 20.9], [4.78, 1.1, 20.84], [4.82, 2.21, 22.44], [3.2, 3.29, 22.44], [3.12, 0.38, 24.12], [4.87, 1.16, 24.04], [4.77, 6.96, 6.77], [0.0, 7.86, 6.54], [3.18, 4.51, 8.1], [4.77, 5.61, 8.14], [4.77, 6.75, 9.75], [3.18, 7.88, 9.72], [3.18, 4.5, 11.32], [4.77, 5.62, 11.32], [4.77, 6.74, 12.91], [3.18, 7.87, 12.91], [6.36, 4.5, 14.5], [4.77, 5.62, 14.5], [4.77, 6.74, 16.08], [6.36, 7.87, 16.08], [3.18, 4.5, 17.67], [4.77, 5.62, 17.67], [4.76, 6.76, 19.24], [3.17, 7.89, 19.29], [3.17, 4.46, 20.84], [4.74, 5.62, 20.8], [4.73, 6.81, 22.32], [3.16, 7.95, 22.56], [3.33, 4.56, 23.85], [4.78, 5.8, 23.91], [5.67, 1.44, 43.54], [5.83, 3.58, 43.86], [1.46, 2.17, 43.82], [4.66, 4.41, 42.28], [4.57, 2.22, 42.03], [0.36, 0.7, 42.01], [5.98, 1.22, 40.1], [6.29, 3.24, 40.09], [2.04, 1.77, 40.25], [4.99, 4.17, 38.43], [4.74, 2.09, 38.43], [0.52, 0.59, 38.43], [6.03, 1.18, 36.65], [6.27, 3.26, 36.65], [2.02, 1.77, 36.65], [4.99, 4.17, 34.86], [4.74, 2.09, 34.86], [0.52, 0.59, 34.86], [6.03, 1.18, 33.08], [6.27, 3.26, 33.08], [2.02, 1.77, 33.08], [4.99, 4.17, 31.3], [4.74, 2.09, 31.3], [0.52, 0.59, 31.3], [6.07, 1.09, 29.52], [6.12, 3.15, 29.37], [1.98, 1.79, 29.49], [4.87, 4.15, 27.69], [4.72, 2.08, 27.28], [0.46, 0.52, 27.62], [6.29, 1.58, 25.89], [6.22, 3.67, 25.59], [1.8, 2.27, 26.43], [1.43, 4.44, 43.54], [1.59, 6.57, 43.86], [3.58, 5.17, 43.82], [0.42, 7.4, 42.28], [0.33, 5.22, 42.03], [2.48, 3.7, 42.01], [1.74, 4.21, 40.1], [2.05, 6.24, 40.09], [4.16, 4.77, 40.25], [0.75, 7.17, 38.43], [0.5, 5.09, 38.43], [2.64, 3.59, 38.43], [1.79, 4.18, 36.65], [2.03, 6.26, 36.65], [4.14, 4.76, 36.65], [0.75, 7.17, 34.86], [0.5, 5.09, 34.86], [2.64, 3.59, 34.86], [1.79, 4.18, 33.08], [2.03, 6.26, 33.08], [4.14, 4.76, 33.08], [0.75, 7.17, 31.3], [0.5, 5.09, 31.3], [2.64, 3.59, 31.3], [1.6, 4.15, 29.62], [2.12, 6.11, 29.79], [4.49, 5.01, 29.5], [0.64, 7.36, 27.53], [0.45, 5.08, 27.82], [2.83, 3.92, 28.04], [1.74, 4.4, 26.33], [2.11, 6.45, 26.48], [3.74, 4.52, 25.8], [3.55, 7.43, 43.54], [3.71, 0.58, 43.86], [5.7, 8.17, 43.82], [2.54, 1.41, 42.28], [2.45, 8.22, 42.03], [4.6, 6.7, 42.01], [3.86, 7.21, 40.1], [4.17, 0.25, 40.09], [6.28, 7.76, 40.25], [2.87, 1.17, 38.43], [2.62, 8.09, 38.43], [4.76, 6.59, 38.43], [3.91, 7.18, 36.65], [4.15, 0.26, 36.65], [6.26, 7.76, 36.65], [2.87, 1.17, 34.86], [2.62, 8.09, 34.86], [4.76, 6.59, 34.86], [3.91, 7.18, 33.08], [4.15, 0.26, 33.08], [6.26, 7.76, 33.08], [2.87, 1.17, 31.3], [2.62, 8.09, 31.3], [4.76, 6.59, 31.3], [3.87, 7.11, 29.51], [4.2, 0.36, 29.43], [6.25, 7.73, 29.47], [2.84, 1.02, 27.73], [2.41, 8.14, 28.31], [4.78, 6.58, 27.51], [4.0, 6.88, 25.74], [3.26, 8.76, 25.89], [6.03, 8.05, 25.61]], "relaxed_positions_A": [[1.59, 2.47, 6.77], [3.18, 3.36, 6.54], [0.0, 0.02, 8.1], [1.59, 1.12, 8.14], [1.59, 2.26, 9.75], [0.0, 3.38, 9.72], [0.0, 0.0, 11.32], [1.59, 1.12, 11.32], [1.59, 2.25, 12.91], [0.0, 3.37, 12.91], [3.18, 0.0, 14.5], [1.59, 1.12, 14.5], [1.59, 2.25, 16.08], [3.18, 3.37, 16.08], [0.0, 0.0, 17.67], [1.59, 1.12, 17.67], [1.59, 2.25, 19.26], [6.36, 3.37, 19.26], [0.03, -0.0, 20.8], [1.58, 1.15, 20.86], [1.52, 2.25, 22.49], [6.32, 3.41, 22.4], [6.3, 8.81, 23.84], [1.36, 1.1, 24.02], [1.59, 6.96, 6.77], [3.18, 7.86, 6.54], [0.0, 4.51, 8.1], [1.59, 5.61, 8.14], [1.59, 6.75, 9.75], [0.0, 7.88, 9.72], [0.0, 4.5, 11.32], [1.59, 5.62, 11.32], [1.59, 6.74, 12.91], [0.0, 7.87, 12.91], [3.18, 4.5, 14.5], [1.59, 5.62, 14.5], [1.59, 6.74, 16.08], [3.18, 7.87, 16.08], [0.0, 4.5, 17.67], [1.59, 5.62, 17.67], [1.6, 6.74, 19.27], [0.01, 7.85, 19.24], [6.36, 4.52, 20.82], [1.62, 5.61, 20.86], [1.65, 6.7, 22.52], [0.04, 7.77, 22.31], [6.3, 4.64, 23.89], [1.65, 5.43, 24.03], [4.77, 2.47, 6.77], [0.0, 3.36, 6.54], [3.18, 0.02, 8.1], [4.77, 1.12, 8.14], [4.77, 2.26, 9.75], [3.18, 3.38, 9.72], [3.18, 0.0, 11.32], [4.77, 1.12, 11.32], [4.77, 2.25, 12.91], [3.18, 3.37, 12.91], [6.36, 0.0, 14.5], [4.77, 1.12, 14.5], [4.77, 2.25, 16.08], [6.36, 3.37, 16.08], [3.18, 0.0, 17.67], [4.77, 1.12, 17.67], [4.77, 2.24, 19.27], [3.18, 3.36, 19.25], [3.16, 0.02, 20.9], [4.79, 1.1, 20.85], [4.82, 2.21, 22.45], [3.2, 3.28, 22.45], [3.12, 0.39, 24.12], [4.89, 1.16, 24.05], [4.77, 6.96, 6.77], [0.0, 7.86, 6.54], [3.18, 4.51, 8.1], [4.77, 5.61, 8.14], [4.77, 6.75, 9.75], [3.18, 7.88, 9.72], [3.18, 4.5, 11.32], [4.77, 5.62, 11.32], [4.77, 6.74, 12.91], [3.18, 7.87, 12.91], [6.36, 4.5, 14.5], [4.77, 5.62, 14.5], [4.77, 6.74, 16.08], [6.36, 7.87, 16.08], [3.18, 4.5, 17.67], [4.77, 5.62, 17.67], [4.76, 6.76, 19.24], [3.17, 7.89, 19.29], [3.18, 4.46, 20.84], [4.74, 5.61, 20.81], [4.73, 6.82, 22.32], [3.16, 7.95, 22.57], [3.34, 4.56, 23.85], [4.78, 5.8, 23.91], [5.66, 1.44, 43.55], [5.82, 3.58, 43.87], [1.45, 2.18, 43.83], [4.65, 4.41, 42.29], [4.56, 2.23, 42.04], [0.36, 0.71, 42.02], [5.97, 1.22, 40.11], [6.28, 3.25, 40.1], [2.03, 1.77, 40.26], [4.98, 4.17, 38.44], [4.74, 2.1, 38.44], [0.51, 0.6, 38.44], [6.02, 1.19, 36.66], [6.26, 3.26, 36.66], [2.01, 1.77, 36.66], [4.98, 4.17, 34.87], [4.74, 2.1, 34.87], [0.51, 0.6, 34.87], [6.02, 1.19, 33.09], [6.26, 3.26, 33.09], [2.01, 1.77, 33.09], [4.98, 4.17, 31.31], [4.74, 2.1, 31.31], [0.51, 0.6, 31.31], [6.07, 1.09, 29.52], [6.11, 3.16, 29.39], [1.97, 1.8, 29.49], [4.86, 4.17, 27.71], [4.72, 2.09, 27.29], [0.45, 0.52, 27.61], [6.29, 1.61, 25.88], [6.23, 3.68, 25.58], [1.8, 2.28, 26.43], [1.43, 4.44, 43.55], [1.58, 6.58, 43.87], [3.57, 5.18, 43.83], [0.41, 7.41, 42.29], [0.32, 5.22, 42.04], [2.48, 3.7, 42.02], [1.73, 4.22, 40.11], [2.05, 6.25, 40.1], [4.15, 4.77, 40.26], [0.74, 7.17, 38.44], [0.5, 5.1, 38.44], [2.63, 3.59, 38.44], [1.78, 4.18, 36.66], [2.02, 6.26, 36.66], [4.13, 4.77, 36.66], [0.74, 7.17, 34.87], [0.5, 5.1, 34.87], [2.63, 3.59, 34.87], [1.78, 4.18, 33.09], [2.02, 6.26, 33.09], [4.13, 4.77, 33.09], [0.74, 7.17, 31.31], [0.5, 5.1, 31.31], [2.63, 3.59, 31.31], [1.59, 4.16, 29.63], [2.1, 6.12, 29.79], [4.47, 5.01, 29.52], [0.63, 7.36, 27.54], [0.44, 5.09, 27.83], [2.82, 3.93, 28.05], [1.73, 4.42, 26.34], [2.11, 6.46, 26.49], [3.74, 4.53, 25.81], [3.54, 7.44, 43.55], [3.7, 0.58, 43.87], [5.69, 8.17, 43.83], [2.53, 1.41, 42.29], [2.44, 8.22, 42.04], [4.6, 6.7, 42.02], [3.85, 7.22, 40.11], [4.17, 0.25, 40.1], [6.27, 7.77, 40.26], [2.86, 1.18, 38.44], [2.62, 8.09, 38.44], [4.75, 6.59, 38.44], [3.9, 7.18, 36.66], [4.14, 0.27, 36.66], [6.25, 7.77, 36.66], [2.86, 1.18, 34.87], [2.62, 8.09, 34.87], [4.75, 6.59, 34.87], [3.9, 7.18, 33.09], [4.14, 0.27, 33.09], [6.25, 7.77, 33.09], [2.86, 1.18, 31.31], [2.62, 8.09, 31.31], [4.75, 6.59, 31.31], [3.86, 7.12, 29.52], [4.19, 0.36, 29.44], [6.24, 7.74, 29.48], [2.84, 1.03, 27.74], [2.41, 8.15, 28.32], [4.77, 6.58, 27.52], [4.01, 6.88, 25.74], [3.25, 8.77, 25.89], [6.02, 8.01, 25.6]], "largest_force_eV_per_A": 0.036}, "run_times": ["structure search with the learned potential PET-MAD and D3 (195 atoms): 440 s on 16 vCPUs (AMD EPYC).", "r²SCAN+rVV10 potentials and edges of a bulk crystal in our DFT code, 2 runs (2 to 6 atoms): 4 to 6 s each on 16 vCPUs (AMD EPYC).", "HSE06 band edges of a bulk crystal in our DFT code, 2 runs (2 to 6 atoms): 4 to 6 s each on 16 vCPUs (AMD EPYC).", "r²SCAN+rVV10 relaxation of a slab in our DFT code, 3 runs (96 to 195 atoms): 61 to 287 s each on 16 vCPUs (AMD EPYC).", "r²SCAN+rVV10 single point of a slab in our DFT code, 3 runs (96 to 195 atoms): 59 to 236 s each on 16 vCPUs (AMD EPYC)."]}